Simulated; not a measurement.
{"material": "I4/mcm Ta₂Si(101) on Pnnm Bi₂O₂S(110)", "family": "metals on semiconductors and insulators", "design": {"substrate": "Bi2O2S", "film": "Ta2Si", "fit": 1}, "method": "One abrupt interface between two stoichiometric slabs in vacuum, at 0 K, with the film strained to the substrate. Indices are on the axes of each space group's standard setting. Each crystal was relaxed beforehand in r²SCAN+rVV10 in VASP. The learned potential PET-MAD ranked its faces and endings, and with D3 chose the arrangement, and but for magnetic metals and some other magnets set the film's thinning and inner displacements and each slab's far face, which DFT holds as they are. r²SCAN+rVV10 in our DFT code (PAW, 480 eV, dipole correction) relaxed up to 6 Å on each side of the interface, and the same atoms of each slab alone, for up to three pairs of endings. The values are those of the pair with the highest work of separation less the cost of its two cuts, which is the potential's less what the bare slabs gain in DFT. Band edges are those of the unstrained bulk crystals in HSE06, plus any spin–orbit shift, lined up by the atoms' potentials in each slab's middle, and followed to the interface along any field there. The spin–orbit shifts of Bi₂O₂S are HSE06's own, on that build. They're how far the whole zone's edges move, against the mean potential, when the coupling is turned on.", "check_against_measurements": {"summary": "The barriers were compared with published measurements on 249 pairs, whatever face was measured and with a pair's two barriers related by its measured gap, and were 0.45 eV off for electrons and 0.53 for holes (root mean square), with the largest misses on wide gaps. Their differences between two substrates under one metal beat predicting none, though for electrons only narrowly without the gaps of over 5 eV, but those between two metals on one substrate didn't: they were 0.44 eV off against 0.38, though 70% of those measured at 0.2 eV or more had the right sign. The works were compared with those of 62 pairs, mostly from liquid drops on ceramics or glass and then raised by 28% (the median by which the solid metals' calculated surface energies exceed their liquids' measured surface tensions), and were 0.76 J/m² too high on average, most of all on nitrides, SiC and diamond, and their differences were worse than predicting none (1.04 against 0.54 J/m²). The dipole is unchecked. Where two metals' barriers were calculated to differ by 0.65 eV or more, the measured difference was typically a third of that, so a ranking of metals is the calculation's, and may not hold in real contacts. The 25 electron barriers that were calculated at 0.6 eV or less, with 1.5 eV or more for holes, were 0.5 eV too low on average. About a fifth of the library was added after this comparison: most of its magnets, ordered alloys and semimetals, every crystal of over 24 atoms, and those with Pr, Nd or a noble gas. Eleven electron barriers with those metals, seven of them Cr's, were then 0.77 eV off, or 0.43 without Cr on BN, which was 2.2 eV too low. Three more were stopped unfinished.", "properties": {"electron barrier": {"bar": "missed, with an error in a change of substrate of 0.63 eV, against a bar of 0.40 and 1.31 for predicting no change", "least_change_taken_as_resolved": "0.65 eV"}, "hole barrier": {"bar": "missed, with an error in a change of substrate of 0.80 eV, against a bar of 0.40 and 1.71 for predicting no change", "least_change_taken_as_resolved": "0.8 eV"}}, "failed": {"a barrier's change between two metals on one substrate": "an error of 0.44 eV, against a bar of 0.40 and 0.38 for predicting no change", "work of separation": "an error in a change of 1.04 J/m², against a bar of 0.45 and 0.54 for predicting no change"}}, "known_limit": "Against measurements of liquid metals on crystals with a gap, this method's works of separation did worse than predicting no change. They are those of ideal, clean faces, and can be many times the measured ones, above all on diamond, SiC and nitrides.", "warnings": ["Nothing tests how far the two crystals would react in time, or whether this interface could be grown. Other faces, endings or oxygen contents can give very different values."], "caution": "Some of these results are doubtful; see the notes after them.", "substrate": {"formula": "Bi2O2S", "space_group": "Pnnm", "lattice_lengths_A": [3.871, 11.922, 3.836], "face": "(110)", "cells_in_the_ending": 1, "outer_planes_before_relaxing": "Bi, BiO at 0.5 Å, O at 0.9 Å, S₂ at 1.6 Å", "on_the_relaxed_bare_face": "each element's outermost atom lies at a depth of 0.0 Å for Bi, 0.1 Å for O and 1.2 Å for S", "hse06_gap_eV": 1.23, "r2scan_rvv10_gap_without_spin_orbit_coupling_eV": 1.17, "spin_orbit_coupling_included": true, "bare_ionisation_energy_eV": 5.1, "bare_electron_affinity_eV": 3.88}, "film": {"formula": "Ta2Si", "space_group": "I4/mcm", "lattice_lengths_A": [6.152, 6.152, 5.042], "face": "(101)", "cells_in_the_ending": 1, "outer_planes_before_relaxing": "Ta, Si at 0.3 Å, Ta at 0.7 Å, Ta at 1.9 Å", "on_the_relaxed_bare_face": "each element's outermost atom lies at a depth of 0.0 Å for Si and 0.1 Å for Ta", "note": "The lattice lengths are the unstrained crystal's, and the bare levels the strained film's.", "bare_work_function_eV": 4.02}, "fit": "4 cells of Ta₂Si(101) on 2 of Bi₂O₂S(110), with [10-1] along [001], in 96.2 Å² and 192 atoms; the film is strained by +1.9% and −3.6% in the plane and +0.6% along its normal", "values": {"electron_barrier_eV": null, "hole_barrier_eV": null, "work_of_separation_J_per_m2": 2.14, "shortest_distance_across_A": 1.76, "interface_dipole_eV": null}, "standard_errors": {"electron_barrier_eV": null, "hole_barrier_eV": null, "interface_dipole_eV": null}, "definitions": {"electron_barrier_eV": "The substrate's conduction edge less the Fermi level.", "hole_barrier_eV": "The Fermi level less the substrate's valence edge.", "work_of_separation_J_per_m2": "The energy to part the interface into two relaxed slabs, with the film still strained.", "shortest_distance_across_A": "The shortest distance between an atom of the substrate and one of the film.", "interface_dipole_eV": "How far joining raises the film's levels against the substrate's, from where a common vacuum level puts them.", "standard_errors": "Rough allowances for tied endings, a field in a slab, charge in r²SCAN's bands or a semimetal's gap on the k-mesh. They aren't statistical, and leave out the method's own error."}, "search": ["the learned potential PET-MAD, with D3's dispersion, relaxed 32 placings, and has a work of separation of 2.37 J/m² for this one", "Bi₂O₂S ends, before relaxing and in one cell of its face, in Bi, BiO at 0.5 Å, O at 0.9 Å, S₂ at 1.6 Å", "Ta₂Si ends, before relaxing and in one cell of its face, in Ta, Si at 0.3 Å, Ta at 0.7 Å, Ta at 1.9 Å"], "other_endings": [], "bonding": "shortest distance across 1.76 Å (Si–O, the film's atom first); contacts within 1.17 times their covalent radii and 0.7 Å of both atoms' shortest: Si–O 1.0 per nm² at 1.76 Å, Ta–O 6.2 per nm² at 1.86–2.16 Å, Ta–S 4.2 per nm² at 2.46–2.69 Å, Ta–Bi 4.2 per nm² at 2.88–3.49 Å", "structure": {"cell_A": [[7.671, 0.0, 0.0], [0.0, 12.534, 0.0], [0.0, 0.0, 48.0]], "symbols": "Bi O Bi O S S O Bi O Bi Bi O Bi O S S O Bi O Bi Bi O Bi O S S O Bi O Bi Bi O Bi O S S O Bi O Bi Bi O Bi O S S O Bi O Bi Bi O Bi O S S O Bi O Bi Bi O Bi O S S O Bi O Bi Bi O Bi O S S O Bi O Bi Bi O Bi O S S O Bi O Bi Bi O Bi O S S O Bi O Bi Bi O Bi O S S O Bi O Bi Bi O Bi O S S O Bi O Bi Ta Si Ta Ta Si Ta Ta Si Ta Ta Si Ta Ta Si Ta Ta Si Ta Ta Si Ta Ta Si Ta Ta Si Ta Ta Si Ta Ta Si Ta Ta Si Ta Ta Si Ta Ta Si Ta Ta Si Ta Ta Si Ta Ta Si Ta Ta Si Ta Ta Si Ta Ta Si Ta Ta Si Ta Ta Si Ta Ta Si Ta Ta Si Ta", "substrate_atoms": 120, "positions_from_the_learned_potential_A": [[7.52, 1.4, 7.39], [1.91, 2.75, 7.47], [1.89, 7.72, 7.68], [7.67, 8.95, 7.87], [0.01, 5.87, 8.73], [1.98, 12.23, 8.61], [7.66, 2.37, 9.31], [1.89, 3.64, 9.43], [1.91, 8.57, 9.66], [7.66, 9.74, 9.94], [7.65, 0.64, 10.88], [1.92, 1.94, 11.21], [1.91, 6.81, 11.33], [7.67, 8.13, 11.55], [0.0, 4.78, 12.3], [1.92, 11.05, 12.3], [0.0, 1.41, 13.01], [1.92, 2.66, 13.32], [1.92, 7.54, 13.43], [0.0, 8.73, 13.92], [0.0, 12.17, 14.37], [1.92, 0.83, 14.85], [1.92, 5.71, 14.97], [0.0, 6.96, 15.28], [0.0, 3.59, 15.98], [1.92, 9.85, 15.98], [0.0, 0.21, 16.69], [1.92, 1.46, 17.0], [1.92, 6.34, 17.11], [0.0, 7.53, 17.6], [0.0, 10.98, 18.05], [1.92, 12.17, 18.54], [1.92, 4.52, 18.65], [0.0, 5.76, 18.96], [0.0, 2.39, 19.67], [1.92, 8.66, 19.67], [0.0, 11.55, 20.37], [1.92, 0.27, 20.68], [1.92, 5.15, 20.8], [0.0, 6.34, 21.28], [0.0, 9.78, 21.73], [1.92, 10.97, 22.22], [1.92, 3.32, 22.33], [0.0, 4.57, 22.64], [0.05, 1.33, 23.49], [1.85, 7.39, 23.44], [7.67, 10.38, 23.98], [1.98, 11.54, 24.37], [1.88, 4.05, 24.41], [7.63, 5.3, 24.75], [0.08, 8.72, 25.45], [1.72, 10.02, 26.0], [1.91, 2.33, 25.75], [0.08, 3.46, 26.25], [0.23, 0.61, 27.92], [1.12, 7.87, 28.14], [6.96, 9.93, 29.35], [1.81, 10.92, 28.31], [1.47, 2.94, 29.54], [0.53, 5.32, 28.08], [3.69, 1.4, 7.39], [5.75, 2.75, 7.47], [5.72, 7.72, 7.68], [3.83, 8.95, 7.87], [3.85, 5.87, 8.73], [5.81, 12.23, 8.61], [3.83, 2.37, 9.31], [5.73, 3.64, 9.43], [5.75, 8.57, 9.66], [3.82, 9.74, 9.94], [3.81, 0.64, 10.88], [5.75, 1.94, 11.21], [5.75, 6.81, 11.33], [3.83, 8.13, 11.55], [3.84, 4.78, 12.3], [5.75, 11.05, 12.3], [3.84, 1.41, 13.01], [5.75, 2.66, 13.32], [5.75, 7.54, 13.43], [3.84, 8.73, 13.92], [3.84, 12.17, 14.37], [5.75, 0.83, 14.85], [5.75, 5.71, 14.97], [3.84, 6.96, 15.28], [3.84, 3.59, 15.98], [5.75, 9.85, 15.98], [3.84, 0.21, 16.69], [5.75, 1.46, 17.0], [5.75, 6.34, 17.11], [3.84, 7.53, 17.6], [3.84, 10.98, 18.05], [5.75, 12.17, 18.54], [5.75, 4.52, 18.65], [3.84, 5.76, 18.96], [3.84, 2.39, 19.67], [5.75, 8.66, 19.67], [3.84, 11.55, 20.37], [5.75, 0.27, 20.68], [5.75, 5.15, 20.8], [3.84, 6.34, 21.28], [3.84, 9.78, 21.73], [5.75, 10.97, 22.22], [5.75, 3.32, 22.33], [3.84, 4.57, 22.64], [3.85, 1.32, 23.49], [5.75, 7.33, 23.38], [3.89, 10.43, 24.16], [5.74, 11.62, 24.33], [5.74, 4.08, 24.51], [3.9, 5.34, 24.85], [4.17, 8.93, 26.35], [6.01, 10.0, 26.08], [5.7, 2.6, 26.38], [3.7, 3.57, 26.29], [3.16, 0.75, 28.62], [5.46, 6.63, 26.92], [4.16, 9.91, 28.39], [5.5, 12.09, 27.98], [5.81, 3.31, 28.45], [3.55, 5.59, 28.89], [4.12, 11.3, 40.53], [6.54, 12.31, 40.61], [1.22, 11.33, 39.96], [2.7, 0.83, 38.82], [5.08, 12.38, 38.42], [7.4, 0.86, 38.12], [1.17, 11.35, 36.86], [3.53, 12.35, 36.51], [2.05, 1.95, 36.14], [7.33, 0.84, 34.9], [2.01, 12.38, 34.53], [4.37, 0.82, 34.19], [2.0, 1.96, 32.93], [0.52, 12.36, 32.59], [2.89, 11.39, 32.22], [4.25, 0.86, 30.89], [6.62, 12.48, 30.66], [1.27, 0.92, 30.28], [4.12, 5.04, 40.53], [6.54, 6.05, 40.61], [1.22, 5.06, 39.96], [2.7, 7.1, 38.82], [5.08, 6.11, 38.42], [7.4, 7.13, 38.12], [1.17, 5.08, 36.86], [3.53, 6.08, 36.51], [2.05, 8.21, 36.14], [7.32, 7.11, 34.93], [2.01, 6.09, 34.57], [4.36, 7.12, 34.22], [1.97, 8.22, 33.03], [0.47, 6.08, 32.64], [2.85, 5.06, 32.28], [4.25, 7.18, 31.14], [6.58, 6.15, 30.65], [1.34, 7.13, 30.43], [0.28, 1.9, 40.53], [2.71, 2.91, 40.61], [5.05, 1.93, 39.96], [6.53, 3.97, 38.82], [1.25, 2.98, 38.42], [3.57, 3.99, 38.12], [5.0, 1.95, 36.86], [7.36, 2.95, 36.51], [5.88, 5.08, 36.14], [3.5, 3.97, 34.91], [5.84, 2.96, 34.55], [0.53, 3.96, 34.21], [5.8, 5.08, 32.98], [4.36, 2.94, 32.59], [6.71, 1.97, 32.25], [0.49, 4.03, 31.0], [2.88, 3.06, 30.59], [5.35, 3.75, 30.2], [0.28, 8.17, 40.53], [2.71, 9.18, 40.61], [5.05, 8.2, 39.96], [6.53, 10.23, 38.82], [1.25, 9.24, 38.42], [3.57, 10.26, 38.12], [5.0, 8.22, 36.86], [7.36, 9.22, 36.51], [5.88, 11.35, 36.14], [3.49, 10.26, 34.92], [5.84, 9.25, 34.56], [0.52, 10.26, 34.22], [5.82, 11.34, 32.91], [4.32, 9.25, 32.63], [6.7, 8.2, 32.31], [0.4, 10.26, 30.98], [2.74, 9.24, 30.7], [5.2, 10.08, 30.2]], "relaxed_positions_A": [[7.52, 1.4, 7.39], [1.91, 2.75, 7.47], [1.89, 7.72, 7.68], [7.67, 8.95, 7.87], [0.01, 5.87, 8.73], [1.98, 12.23, 8.61], [7.66, 2.37, 9.31], [1.89, 3.64, 9.43], [1.91, 8.57, 9.66], [7.66, 9.74, 9.94], [7.65, 0.64, 10.88], [1.92, 1.94, 11.21], [1.91, 6.81, 11.33], [7.67, 8.13, 11.55], [0.0, 4.78, 12.3], [1.92, 11.05, 12.3], [0.0, 1.41, 13.01], [1.92, 2.66, 13.32], [1.92, 7.54, 13.43], [0.0, 8.73, 13.92], [0.0, 12.17, 14.37], [1.92, 0.83, 14.85], [1.92, 5.71, 14.97], [0.0, 6.96, 15.28], [0.0, 3.59, 15.98], [1.92, 9.85, 15.98], [0.0, 0.21, 16.69], [1.92, 1.46, 17.0], [1.92, 6.34, 17.11], [0.0, 7.53, 17.6], [0.0, 10.98, 18.05], [1.92, 12.17, 18.54], [1.92, 4.52, 18.65], [0.0, 5.76, 18.96], [0.0, 2.39, 19.67], [1.92, 8.66, 19.67], [0.0, 11.55, 20.37], [1.92, 0.27, 20.68], [1.92, 5.15, 20.8], [0.0, 6.34, 21.28], [0.0, 9.78, 21.73], [1.92, 10.97, 22.22], [1.92, 3.32, 22.33], [0.0, 4.57, 22.64], [0.06, 1.33, 23.49], [1.84, 7.37, 23.36], [7.66, 10.37, 23.97], [1.99, 11.48, 24.39], [1.86, 4.03, 24.41], [7.61, 5.28, 24.75], [0.11, 8.7, 25.45], [1.79, 9.91, 25.89], [1.87, 2.32, 25.78], [0.04, 3.46, 26.25], [0.24, 0.61, 27.82], [1.16, 7.83, 28.06], [6.95, 9.9, 29.35], [1.82, 11.03, 28.46], [1.51, 2.96, 29.55], [0.49, 5.3, 28.14], [3.69, 1.4, 7.39], [5.75, 2.75, 7.47], [5.72, 7.72, 7.68], [3.83, 8.95, 7.87], [3.85, 5.87, 8.73], [5.81, 12.23, 8.61], [3.83, 2.37, 9.31], [5.73, 3.64, 9.43], [5.75, 8.57, 9.66], [3.82, 9.74, 9.94], [3.81, 0.64, 10.88], [5.75, 1.94, 11.21], [5.75, 6.81, 11.33], [3.83, 8.13, 11.55], [3.84, 4.78, 12.3], [5.75, 11.05, 12.3], [3.84, 1.41, 13.01], [5.75, 2.66, 13.32], [5.75, 7.54, 13.43], [3.84, 8.73, 13.92], [3.84, 12.17, 14.37], [5.75, 0.83, 14.85], [5.75, 5.71, 14.97], [3.84, 6.96, 15.28], [3.84, 3.59, 15.98], [5.75, 9.85, 15.98], [3.84, 0.21, 16.69], [5.75, 1.46, 17.0], [5.75, 6.34, 17.11], [3.84, 7.53, 17.6], [3.84, 10.98, 18.05], [5.75, 12.17, 18.54], [5.75, 4.52, 18.65], [3.84, 5.76, 18.96], [3.84, 2.39, 19.67], [5.75, 8.66, 19.67], [3.84, 11.55, 20.37], [5.75, 0.27, 20.68], [5.75, 5.15, 20.8], [3.84, 6.34, 21.28], [3.84, 9.78, 21.73], [5.75, 10.97, 22.22], [5.75, 3.32, 22.33], [3.84, 4.57, 22.64], [3.87, 1.31, 23.44], [5.75, 7.3, 23.36], [3.9, 10.44, 24.1], [5.75, 11.61, 24.33], [5.74, 4.08, 24.5], [3.9, 5.32, 24.87], [4.19, 8.86, 26.43], [6.03, 9.99, 26.1], [5.69, 2.54, 26.37], [3.71, 3.55, 26.28], [3.3, 0.76, 28.71], [5.5, 6.55, 26.95], [4.34, 9.8, 28.39], [5.53, 11.86, 27.92], [5.75, 3.15, 28.47], [3.53, 5.57, 28.93], [4.16, 11.33, 40.6], [6.59, 12.34, 40.69], [1.26, 11.35, 40.04], [2.74, 0.86, 38.9], [5.13, 12.4, 38.5], [7.45, 0.88, 38.19], [1.21, 11.38, 36.94], [3.57, 12.38, 36.59], [2.09, 1.97, 36.22], [7.37, 0.9, 34.94], [2.03, 12.42, 34.6], [4.4, 0.87, 34.29], [2.01, 1.97, 32.97], [0.5, 12.38, 32.62], [2.85, 11.39, 32.32], [4.21, 0.88, 31.05], [6.59, 12.49, 30.7], [1.24, 0.94, 30.29], [4.16, 5.06, 40.6], [6.59, 6.07, 40.69], [1.26, 5.09, 40.04], [2.74, 7.12, 38.9], [5.13, 6.13, 38.5], [7.45, 7.15, 38.19], [1.21, 5.11, 36.94], [3.57, 6.11, 36.59], [2.09, 8.24, 36.22], [7.36, 7.17, 34.96], [2.03, 6.12, 34.63], [4.38, 7.15, 34.31], [1.95, 8.23, 33.06], [0.47, 6.11, 32.67], [2.81, 5.06, 32.32], [4.24, 7.19, 31.2], [6.57, 6.17, 30.68], [1.38, 7.12, 30.41], [0.32, 1.93, 40.6], [2.75, 2.94, 40.69], [5.1, 1.95, 40.04], [6.58, 3.99, 38.9], [1.29, 3.0, 38.5], [3.61, 4.02, 38.19], [5.04, 1.98, 36.94], [7.4, 2.98, 36.59], [5.93, 5.11, 36.22], [3.55, 4.03, 34.96], [5.88, 3.0, 34.61], [0.54, 4.01, 34.27], [5.81, 5.08, 33.0], [4.35, 2.96, 32.66], [6.69, 1.98, 32.29], [0.49, 4.07, 31.0], [2.88, 3.05, 30.65], [5.35, 3.73, 30.19], [0.32, 8.2, 40.6], [2.75, 9.21, 40.69], [5.1, 8.22, 40.04], [6.58, 10.26, 38.9], [1.29, 9.27, 38.5], [3.61, 10.28, 38.19], [5.04, 8.24, 36.94], [7.4, 9.24, 36.59], [5.93, 11.37, 36.22], [3.52, 10.32, 34.97], [5.86, 9.29, 34.63], [0.52, 10.31, 34.3], [5.84, 11.35, 32.95], [4.3, 9.26, 32.71], [6.66, 8.24, 32.37], [0.38, 10.3, 31.0], [2.73, 9.26, 30.76], [5.24, 9.98, 30.31]], "largest_force_eV_per_A": 0.042}, "notes_on_the_results": {"warnings": ["The Fermi level has reached r²SCAN's own conduction band, whose carriers hold it back, so the barriers are less sure. The edges are read just behind the relaxed atoms.", "The joined cell has rearranged, moving an atom of S in Bi₂O₂S by 2.0 Å, and another search could end elsewhere.", "The crystals have begun to react or mix, and the values include that. These atoms have lost at least half of their shortest bonds to their own crystal, and are bonded to the other: 1 O of Bi₂O₂S (from Bi to Si), 1 O of Bi₂O₂S (from Bi to Ta) and 1 Bi of Bi₂O₂S (from O to Ta).", "The comparison with measurements had no search of the whole zone, and took every spin–orbit shift from r²SCAN, so it doesn't test how the edges of Bi₂O₂S are found here."], "why_null": "Values of electron_barrier_eV, hole_barrier_eV and interface_dipole_eV that aren't known to be sound are left out."}, "run_times": ["structure search with the learned potential PET-MAD and D3 (192 atoms): 569 s on 16 vCPUs (AMD EPYC).", "r²SCAN+rVV10 potentials and edges of a bulk crystal in our DFT code (10 atoms): 5 s on 16 vCPUs (AMD EPYC).", "HSE06 band edges of a bulk crystal in our DFT code (10 atoms): 12 s on 16 vCPUs (AMD EPYC).", "r²SCAN+rVV10 relaxation of a slab in our DFT code, 3 runs (72 to 192 atoms): 102 to 1,458 s each on 16 vCPUs (AMD EPYC, Intel Xeon).", "r²SCAN+rVV10 single point of a slab in our DFT code (192 atoms): 428 s on 60 vCPUs (AMD EPYC).", "r²SCAN+rVV10 single point of a slab in our DFT code, 2 runs (72 to 120 atoms): 71 to 209 s each on 16 vCPUs (AMD EPYC, Intel Xeon).", "HSE06 band edges of Bi₂O₂S, at listed points and over the zone, in our DFT code (10 atoms): 16 s on 16 vCPUs (AMD EPYC).", "HSE06 band edges of Bi₂O₂S over the zone, without and with spin–orbit coupling, each started from r²SCAN, in our DFT code (10 atoms): 203 s on 16 vCPUs (Intel Xeon)."]}